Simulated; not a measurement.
{"material": "P6₃/mmc Al₅C₃N(0001) on P6₃/mmc InGaO₃(0001)", "family": "junctions of semiconductors and insulators", "design": {"substrate": "InGaO3", "film": "Al5C3N", "fit": 1}, "method": "One abrupt interface between two stoichiometric slabs in vacuum, at 0 K, with the film strained to the substrate. Indices are on the axes of each space group's standard setting. Each crystal was relaxed beforehand in r²SCAN+rVV10 in VASP. The learned potential PET-MAD ranked its faces and endings, and with D3 chose the arrangement, and but for magnetic metals and some other magnets set the film's thinning and inner displacements and each slab's far face, which DFT holds as they are. r²SCAN+rVV10 in our DFT code (PAW, 480 eV, dipole correction) relaxed up to 6 Å on each side of the interface, and the same atoms of each slab alone, for up to three pairs of endings. The values are those of the pair with the highest work of separation less the cost of its two cuts, which is the potential's less what the bare slabs gain in DFT. Band edges are those of the unstrained bulk crystals in HSE06, plus any spin–orbit shift from r²SCAN in VASP, lined up by the atoms' potentials in each slab's middle, and followed to the interface along any field there.", "check_against_measurements": {"summary": "The valence offsets were compared with published measurements on 103 pairs, whatever face was measured, and the conduction offsets on 40, many of them derived from measured gaps. They were 0.91 and 0.93 eV off (root mean square). Half of the valence offsets were within 0.38 eV, but 19 missed by over 1 eV, and the worst by 3.9 eV. Sorted afterwards, those with a face that is said to be made neutral by a partly filled plane, or with a warning of a field, did no better than predicting no change, and those with a gap of over 6 eV were about 1.2 eV off. The work and the dipole are unchecked. About a fifth of the library was added after this comparison: most of its magnets, ordered alloys and semimetals, every crystal of over 24 atoms, and those with Pr, Nd or a noble gas.", "properties": {"valence offset": {"bar": "missed, with a mean error in a change of 0.92 eV, against a bar of 0.35 and 1.76 for predicting no change", "least_change_taken_as_resolved": "0.95 eV"}, "conduction offset": {"bar": "missed, with a mean error in a change of 0.70 eV, against a bar of 0.35 and 1.42 for predicting no change", "least_change_taken_as_resolved": "0.95 eV"}}}, "warnings": ["Nothing tests how far the two crystals would react in time, or whether this interface could be grown. Other faces, endings or oxygen contents can give very different values."], "caution": "Some of these results are doubtful; see the notes after them.", "substrate": {"formula": "InGaO3", "space_group": "P6_3/mmc", "lattice_lengths_A": [3.322, 3.322, 12.027], "face": "(0001)", "cells_in_the_ending": 2, "outer_planes_before_relaxing": "GaO, O₂ at 2.0 Å", "on_the_relaxed_bare_face": "each element's outermost atom lies at a depth of 0.0 Å for O, 0.7 Å for Ga and 3.5 Å for In", "hse06_gap_eV": 3.3, "r2scan_rvv10_gap_without_spin_orbit_coupling_eV": 2.19, "spin_orbit_coupling_included": true, "bare_ionisation_energy_eV": 8.01, "bare_electron_affinity_eV": 4.71}, "film": {"formula": "Al5C3N", "space_group": "P6_3/mmc", "lattice_lengths_A": [3.322, 3.322, 20.757], "face": "(0001)", "cells_in_the_ending": 1, "outer_planes_before_relaxing": "AlC, Al at 2.2 Å", "on_the_relaxed_bare_face": "each element's outermost atom lies at a depth of 0.0 Å for Al, 0.2 Å for C and 8.4 Å for N", "note": "The lattice lengths are the unstrained crystal's, and the bare levels the strained film's.", "hse06_gap_eV": 2.3, "r2scan_rvv10_gap_without_spin_orbit_coupling_eV": 1.8, "spin_orbit_coupling_included": false, "bare_ionisation_energy_eV": 4.85, "bare_electron_affinity_eV": 2.55}, "fit": "2 cells of Al₅C₃N(0001) on 2 of InGaO₃(0001), with [11-20] along [2-1-10], in 19.1 Å² and 66 atoms; the film is strained by +0.0% and +0.0% in the plane and +0.2% along its normal", "values": {"valence_offset_eV": 3.91, "conduction_offset_eV": 2.92, "work_of_separation_J_per_m2": 1.26, "shortest_distance_across_A": 1.88, "interface_dipole_eV": 0.75, "alignment": "a broken gap (type III), with the lower conduction edge in InGaO₃ and the higher valence edge in Al₅C₃N"}, "standard_errors": {"valence_offset_eV": 0.2, "conduction_offset_eV": 0.2, "interface_dipole_eV": 0.2}, "definitions": {"valence_offset_eV": "The film's valence edge less the substrate's.", "conduction_offset_eV": "The film's conduction edge less the substrate's.", "work_of_separation_J_per_m2": "The energy to part the interface into two relaxed slabs, with the film still strained.", "shortest_distance_across_A": "The shortest distance between an atom of the substrate and one of the film.", "interface_dipole_eV": "How far joining raises the film's levels against the substrate's, from where a common vacuum level puts them.", "standard_errors": "Rough allowances for tied endings, a field in a slab, charge in r²SCAN's bands or a semimetal's gap on the k-mesh. They aren't statistical, and leave out the method's own error."}, "search": ["the learned potential PET-MAD, with D3's dispersion, relaxed 32 placings of 2 pairs of endings, and has a work of separation of 1.43 J/m² for this one", "InGaO₃(0001) is made neutral by a partly filled outer plane, and ends, before relaxing and in 2 cells of its face, in GaO, O₂ at 2.0 Å", "Al₅C₃N ends, before relaxing and in one cell of its face, in AlC, Al at 2.2 Å"], "other_endings": ["in the same DFT with Al₅C₃N ending in AlN, AlC at 2.1 Å, which ranks 0.11 J/m² behind: valence offset +4.13 eV, conduction offset +3.13 eV, dipole +1.38 eV and work of separation 1.16 J/m², with a bare ionisation energy of 5.26 eV for Al₅C₃N and Al–O nearest across (its joined cell's furthest atom, of Ga, moved 1.57 Å; less sure, for a field in a slab, charge in r²SCAN's own bands and a rearranged joined cell)"], "bonding": "shortest distance across 1.88 Å (Al–O, the film's atom first); contacts within 1.17 times their covalent radii and 0.7 Å of both atoms' shortest: Al–O 5.2 per nm² at 1.88 Å", "structure": {"cell_A": [[-1.661, 2.877, 0.0], [-4.982, -2.877, 0.0], [0.0, 0.0, 53.76]], "symbols": "Ga O O O In In O O Ga O Ga O O O In In O O Ga O Ga O O O In In O O O Ga Al N Al C Al C Al C Al Al N Al C Al C Al C Al Al N Al C Al C Al C Al Al N Al C Al C Al C Al", "substrate_atoms": 30, "positions_from_the_learned_potential_A": [[-4.61, 1.17, 7.63], [-3.72, -0.23, 6.93], [-1.7, 0.94, 9.5], [-3.28, -1.89, 9.42], [-0.04, -0.02, 10.45], [-3.29, 0.02, 10.61], [-1.67, -0.96, 11.62], [-4.97, -0.95, 11.54], [-3.32, 1.92, 13.53], [0.0, 0.0, 13.53], [-4.98, -0.96, 13.53], [-3.32, -0.0, 13.53], [-3.32, 1.92, 15.49], [-4.98, -0.96, 15.49], [0.0, 0.0, 16.54], [-3.32, -0.0, 16.54], [-1.66, 0.96, 17.59], [-3.32, -1.92, 17.59], [-1.66, 0.96, 19.55], [0.0, 0.0, 19.55], [-3.32, -1.92, 19.55], [-3.32, -0.0, 19.55], [-1.74, 0.94, 21.49], [-4.9, 0.98, 21.6], [-1.65, 2.85, 22.35], [-3.36, 0.01, 22.69], [-1.66, -0.59, 23.79], [-5.04, -1.14, 23.63], [-1.6, 2.23, 25.89], [-0.9, 0.72, 25.06], [-1.54, 0.35, 46.69], [-1.54, 2.27, 46.83], [-1.54, 2.27, 44.8], [-1.54, 0.35, 44.48], [-1.54, 0.35, 42.57], [-1.54, 2.27, 41.58], [-3.21, 1.32, 40.58], [-3.2, 1.32, 38.67], [-1.54, 2.27, 38.37], [-3.21, 1.32, 36.38], [-1.54, 2.27, 36.38], [-1.54, 2.27, 34.39], [-3.2, 1.31, 34.09], [-3.21, 1.31, 32.17], [-1.54, 2.27, 31.21], [-1.52, 0.37, 30.16], [-1.54, 0.35, 28.25], [-1.55, 2.26, 27.79], [-4.86, 0.35, 46.69], [-3.2, -0.6, 46.83], [-3.2, -0.6, 44.8], [-4.86, 0.35, 44.48], [-4.87, 0.35, 42.57], [-3.21, -0.6, 41.58], [-4.87, -1.56, 40.58], [-4.86, -1.56, 38.67], [-3.2, -0.6, 38.37], [-4.87, -1.56, 36.38], [-3.21, -0.6, 36.38], [-3.2, -0.6, 34.39], [-4.87, -1.56, 34.09], [-4.87, -1.57, 32.18], [-3.21, -0.61, 31.21], [-4.89, 0.34, 30.19], [-4.88, 0.35, 28.27], [-3.2, -0.6, 28.05]], "relaxed_positions_A": [[-4.61, 1.17, 7.63], [-3.72, -0.23, 6.93], [-1.7, 0.94, 9.5], [-3.28, -1.89, 9.42], [-0.04, -0.02, 10.45], [-3.29, 0.02, 10.61], [-1.67, -0.96, 11.62], [-4.97, -0.95, 11.54], [-3.32, 1.92, 13.53], [0.0, 0.0, 13.53], [-4.98, -0.96, 13.53], [-3.32, 0.0, 13.53], [-3.32, 1.92, 15.49], [-4.98, -0.96, 15.49], [0.0, 0.0, 16.54], [-3.32, 0.0, 16.54], [-1.66, 0.96, 17.59], [-3.32, -1.92, 17.59], [-1.66, 0.96, 19.55], [0.0, 0.0, 19.55], [-3.32, -1.92, 19.55], [-3.32, 0.0, 19.55], [-1.73, 0.93, 21.48], [-4.92, 0.99, 21.58], [-1.65, 2.85, 22.36], [-3.37, 0.02, 22.72], [-1.66, -0.58, 23.81], [-5.04, -1.14, 23.64], [-1.59, 2.21, 25.9], [-0.89, 0.71, 25.07], [-1.53, 0.35, 46.71], [-1.53, 2.26, 46.85], [-1.53, 2.27, 44.82], [-1.53, 0.35, 44.5], [-1.53, 0.35, 42.59], [-1.53, 2.27, 41.6], [-3.19, 1.31, 40.61], [-3.19, 1.31, 38.69], [-1.53, 2.27, 38.4], [-3.19, 1.31, 36.4], [-1.53, 2.27, 36.4], [-1.53, 2.27, 34.41], [-3.19, 1.31, 34.12], [-3.19, 1.31, 32.19], [-1.53, 2.27, 31.22], [-1.51, 0.36, 30.2], [-1.52, 0.35, 28.27], [-1.54, 2.25, 27.78], [-4.85, 0.35, 46.71], [-3.19, -0.61, 46.85], [-3.19, -0.61, 44.82], [-4.85, 0.35, 44.5], [-4.85, 0.35, 42.59], [-3.19, -0.61, 41.6], [-4.86, -1.57, 40.61], [-4.85, -1.57, 38.69], [-3.19, -0.61, 38.4], [-4.85, -1.57, 36.4], [-3.19, -0.61, 36.4], [-3.19, -0.61, 34.41], [-4.85, -1.57, 34.12], [-4.85, -1.57, 32.2], [-3.19, -0.61, 31.21], [-4.87, 0.34, 30.22], [-4.86, 0.34, 28.28], [-3.19, -0.61, 28.06]], "largest_force_eV_per_A": 0.015}, "notes_on_the_results": {"warnings": ["The slab of InGaO₃ carries a field, by which its levels are put 0.73 eV lower at the interface than in its middle. The values are less sure for that.", "InGaO₃'s bare levels, and so the dipole, are those of its partly filled plane, and may be far from a real surface's. So may the line-up, where the crystals hardly bond.", "In r²SCAN's narrower gaps the two crystals' bands overlap, so charge that passes between them may make the offsets too small.", "The joined cell has rearranged, moving an atom of Ga in InGaO₃ by 1.6 Å, and another search could end elsewhere."]}, "run_times": ["structure search with the learned potential PET-MAD and D3 (66 atoms): 147 s on 16 vCPUs (AMD EPYC).", "r²SCAN+rVV10 potentials and edges of a bulk crystal in our DFT code, 2 runs (10 to 18 atoms): 6 to 10 s each on 16 vCPUs (AMD EPYC).", "HSE06 band edges of a bulk crystal in our DFT code, 2 runs (10 to 18 atoms): 8 s each on 16 vCPUs (AMD EPYC).", "r²SCAN+rVV10 relaxation of a slab in our DFT code, 5 runs (30 to 66 atoms): 45 to 300 s each on 16 vCPUs (AMD EPYC, Intel Xeon).", "r²SCAN+rVV10 single point of a slab in our DFT code, 5 runs (30 to 66 atoms): 12 to 61 s each on 16 vCPUs (AMD EPYC, Intel Xeon)."]}